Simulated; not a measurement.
{"series": "Interstitials at the 1/2⟨110⟩ edge dislocation in Al", "what_changes": "the defect", "about": "These values are gathered from the members' own records, and the series may have further members that aren't given here. A pair of members is compared in the methods that have both. The methods disagree on it if two put it in opposite orders, each by more than any stated margin, and it's otherwise too close to tell if one is within that margin. Signs are counted likewise. A percentage is null where the mean size is within the margin. Agreement between methods doesn't show that they're right.", "quantities": [{"quantity": "the binding energy at the best place found, in eV (positive for attraction)", "methods_and_checks": ["Plane-wave PAW DFT, on periodic arrays of dislocations 1 to 4 nm apart. PBEsol relaxed the structures, or RPBE those of Fe, Co and Ni, and the other methods are single points. This kind of calculation narrowly missed its check against measurements. r²SCAN gave 9 of 13 bindings within a factor of 1.5 (median error 18%), while H in Al, N in Fe, O in Ta and Ag in Al were 36 to 70% too weak. Differences between like cases had 13 of 16 signs right, but a median error of 53%, where 50% was allowed. That covers only the hosts Al, Fe, Ni, Cu, Ag, Ta and W."], "members": [{"member": "H", "note": "Its record lists doubts.", "PBEsol": 0.18, "r²SCAN": 0.18, "RPBE": 0.16}, {"member": "He"}, {"member": "B", "PBEsol": 0.5}, {"member": "N"}, {"member": "O", "PBEsol": 0.17, "RPBE": 0.18}, {"member": "F"}, {"member": "Al", "note": "Its record lists doubts."}, {"member": "S"}]}]}